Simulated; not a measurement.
{"material": "Pbcn W₂C(010) on Pnnm FeSe₂(010)", "family": "metals on semiconductors and insulators", "design": {"substrate": "FeSe2", "film": "W2C", "fit": 1}, "method": "One abrupt interface between two stoichiometric slabs in vacuum, at 0 K, with the film strained to the substrate. Indices are on the axes of each space group's standard setting. Each crystal was relaxed beforehand in r²SCAN+rVV10 in VASP. The learned potential PET-MAD ranked its faces and endings, and with D3 chose the arrangement, and but for magnetic metals and some other magnets set the film's thinning and inner displacements and each slab's far face, which DFT holds as they are. r²SCAN+rVV10 in our DFT code (PAW, 480 eV, dipole correction) relaxed up to 6 Å on each side of the interface, and the same atoms of each slab alone, for up to three pairs of endings. The values are those of the pair with the highest work of separation less the cost of its two cuts, which is the potential's less what the bare slabs gain in DFT. Band edges are those of the unstrained bulk crystals in HSE06, plus any spin–orbit shift, lined up by the atoms' potentials in each slab's middle, and followed to the interface along any field there. The spin–orbit shifts of FeSe₂ are from r²SCAN in VASP.", "check_against_measurements": {"summary": "The barriers were compared with published measurements on 249 pairs, whatever face was measured and with a pair's two barriers related by its measured gap, and were 0.45 eV off for electrons and 0.53 for holes (root mean square), with the largest misses on wide gaps. Their differences between two substrates under one metal beat predicting none, though for electrons only narrowly without the gaps of over 5 eV, but those between two metals on one substrate didn't: they were 0.44 eV off against 0.38, though 70% of those measured at 0.2 eV or more had the right sign. The works were compared with those of 62 pairs, mostly from liquid drops on ceramics or glass and then raised by 28% (the median by which the solid metals' calculated surface energies exceed their liquids' measured surface tensions), and were 0.76 J/m² too high on average, most of all on nitrides, SiC and diamond, and their differences were worse than predicting none (1.04 against 0.54 J/m²). The dipole is unchecked. Where two metals' barriers were calculated to differ by 0.65 eV or more, the measured difference was typically a third of that, so a ranking of metals is the calculation's, and may not hold in real contacts. The 25 electron barriers that were calculated at 0.6 eV or less, with 1.5 eV or more for holes, were 0.5 eV too low on average. About a fifth of the library was added after this comparison: most of its magnets, ordered alloys and semimetals, every crystal of over 24 atoms, and those with Pr, Nd or a noble gas. Eleven electron barriers with those metals, seven of them Cr's, were then 0.77 eV off, or 0.43 without Cr on BN, which was 2.2 eV too low. Three more were stopped unfinished.", "properties": {"electron barrier": {"bar": "missed, with an error in a change of substrate of 0.63 eV, against a bar of 0.40 and 1.31 for predicting no change", "least_change_taken_as_resolved": "0.65 eV"}, "hole barrier": {"bar": "missed, with an error in a change of substrate of 0.80 eV, against a bar of 0.40 and 1.71 for predicting no change", "least_change_taken_as_resolved": "0.8 eV"}}, "failed": {"a barrier's change between two metals on one substrate": "an error of 0.44 eV, against a bar of 0.40 and 0.38 for predicting no change", "work of separation": "an error in a change of 1.04 J/m², against a bar of 0.45 and 0.54 for predicting no change"}}, "known_limit": "Against measurements of liquid metals on crystals with a gap, this method's works of separation did worse than predicting no change. They are those of ideal, clean faces, and can be many times the measured ones, above all on diamond, SiC and nitrides.", "warnings": ["Nothing tests how far the two crystals would react in time, or whether this interface could be grown. Other faces, endings or oxygen contents can give very different values."], "caution": "Some of these results are doubtful; see the notes after them.", "substrate": {"formula": "FeSe2", "space_group": "Pnnm", "lattice_lengths_A": [4.77, 5.745, 3.572], "face": "(010)", "cells_in_the_ending": 1, "outer_planes_before_relaxing": "Se, Fe at 0.8 Å, Se at 1.5 Å, Se at 2.9 Å", "on_the_relaxed_bare_face": "each element's outermost atom lies at a depth of 0.0 Å for Se and 0.9 Å for Fe", "hse06_gap_eV": 1.55, "r2scan_rvv10_gap_without_spin_orbit_coupling_eV": 0.79, "spin_orbit_coupling_included": true, "bare_ionisation_energy_eV": 5.53, "bare_electron_affinity_eV": 3.98}, "film": {"formula": "W2C", "space_group": "Pbcn", "lattice_lengths_A": [4.705, 6.063, 5.194], "face": "(010)", "cells_in_the_ending": 1, "outer_planes_before_relaxing": "W₂C, W₂C at 1.6 Å", "on_the_relaxed_bare_face": "each element's outermost atom lies at a depth of 0.0 Å for C and 0.3 Å for W", "note": "The lattice lengths are the unstrained crystal's, and the bare levels the strained film's.", "bare_work_function_eV": 4.69}, "fit": "2 cells of W₂C(010) on 3 of FeSe₂(010), with [100] along [100], in 51.1 Å² and 120 atoms; the film is strained by +3.1% and +1.4% in the plane and −2.2% along its normal", "values": {"electron_barrier_eV": 0.75, "hole_barrier_eV": 0.8, "work_of_separation_J_per_m2": 2.75, "shortest_distance_across_A": 2.25, "interface_dipole_eV": -0.04}, "standard_errors": {"work_of_separation_J_per_m2": 0.17, "electron_barrier_eV": 0.04, "hole_barrier_eV": 0.04, "interface_dipole_eV": 0.2, "shortest_distance_across_A": 0.07}, "definitions": {"electron_barrier_eV": "The substrate's conduction edge less the Fermi level.", "hole_barrier_eV": "The Fermi level less the substrate's valence edge.", "work_of_separation_J_per_m2": "The energy to part the interface into two relaxed slabs, with the film still strained.", "shortest_distance_across_A": "The shortest distance between an atom of the substrate and one of the film.", "interface_dipole_eV": "How far joining raises the film's levels against the substrate's, from where a common vacuum level puts them.", "standard_errors": "Rough allowances for tied endings, a field in a slab, charge in r²SCAN's bands or a semimetal's gap on the k-mesh. They aren't statistical, and leave out the method's own error."}, "search": ["the learned potential PET-MAD, with D3's dispersion, relaxed 32 placings of 2 pairs of endings, and has a work of separation of 2.54 J/m² for this one", "FeSe₂ ends, before relaxing and in one cell of its face, in Se, Fe at 0.8 Å, Se at 1.5 Å, Se at 2.9 Å", "W₂C ends, before relaxing and in one cell of its face, in W₂C, W₂C at 1.6 Å"], "other_endings": ["in the same DFT with W₂C ending in W₂C, W₂C at 1.5 Å, which ranks 0.29 J/m² behind: electron barrier 0.83 eV, hole barrier 0.72 eV, dipole −0.43 eV and work of separation 2.40 J/m², with a bare work function of 4.38 eV for W₂C and C–Fe nearest across (its joined cell's furthest atom, of W, moved 0.29 Å; less sure, for a field in a slab and states deep in a bare slab's gap)", "another pair of endings ties with the first, in this ranking or in the potential's alone, so its values could have come first"], "bonding": "shortest distance across 2.25 Å (C–Fe, the film's atom first); contacts within 1.17 times their covalent radii and 0.7 Å of both atoms' shortest: C–Fe 2.0 per nm² at 2.25 Å, W–Se 11.7 per nm² at 2.42–2.86 Å, W–Fe 5.9 per nm² at 2.55–3.18 Å", "structure": {"cell_A": [[0.0, 4.77, 0.0], [-10.715, 0.0, 0.0], [0.0, 0.0, 48.0]], "symbols": "Se Fe Se Se Fe Se Se Fe Se Se Fe Se Se Fe Se Se Fe Se Se Fe Se Se Fe Se Se Fe Se Se Fe Se Se Fe Se Se Fe Se Se Fe Se Se Fe Se Se Fe Se Se Fe Se Se Fe Se Se Fe Se Se Fe Se Se Fe Se Se Fe Se Se Fe Se Se Fe Se Se Fe Se C W W W W C C W W W W C C W W W W C C W W W W C C W W W W C C W W W W C C W W W W C C W W W W C", "substrate_atoms": 72, "positions_from_the_learned_potential_A": [[-7.14, 3.74, 7.1], [-5.36, 2.48, 8.01], [-7.14, 1.02, 8.58], [-5.36, 3.42, 10.01], [-7.14, 4.76, 10.77], [-5.36, 1.37, 11.51], [-7.14, 3.75, 12.88], [-5.36, 2.39, 13.63], [-7.14, 1.02, 14.38], [-5.36, 3.4, 15.76], [-7.14, 0.0, 16.51], [-5.36, 1.37, 17.26], [-7.14, 3.75, 18.63], [-5.36, 2.39, 19.38], [-7.14, 1.02, 20.13], [-5.36, 3.4, 21.5], [-7.14, 0.0, 22.25], [-5.36, 1.37, 23.0], [-7.16, 3.75, 24.37], [-5.37, 2.41, 25.11], [-7.14, 1.02, 25.91], [-5.38, 3.53, 27.14], [-7.1, 4.75, 28.14], [-5.2, 1.49, 28.59], [-3.57, 3.74, 7.1], [-1.79, 2.48, 8.01], [-3.57, 1.02, 8.58], [-1.79, 3.42, 10.01], [-3.57, 4.76, 10.77], [-1.79, 1.37, 11.51], [-3.57, 3.75, 12.88], [-1.79, 2.39, 13.63], [-3.57, 1.02, 14.38], [-1.79, 3.4, 15.76], [-3.57, 0.0, 16.51], [-1.79, 1.37, 17.26], [-3.57, 3.75, 18.63], [-1.79, 2.39, 19.38], [-3.57, 1.02, 20.13], [-1.79, 3.4, 21.5], [-3.57, 0.0, 22.25], [-1.79, 1.37, 23.0], [-3.56, 3.75, 24.36], [-1.77, 2.38, 25.13], [-3.55, 1.03, 25.84], [-1.76, 3.41, 27.27], [-3.62, 4.73, 27.89], [-2.01, 1.39, 28.82], [-0.0, 3.74, 7.1], [-8.93, 2.48, 8.01], [-0.0, 1.02, 8.58], [-8.93, 3.42, 10.01], [-0.0, 4.76, 10.77], [-8.93, 1.37, 11.51], [0.0, 3.75, 12.88], [-8.93, 2.39, 13.63], [0.0, 1.02, 14.38], [-8.93, 3.4, 15.76], [0.0, 0.0, 16.51], [-8.93, 1.37, 17.26], [0.0, 3.75, 18.63], [-8.93, 2.39, 19.38], [0.0, 1.02, 20.13], [-8.93, 3.4, 21.5], [0.0, 0.0, 22.25], [-8.93, 1.37, 23.0], [-10.71, 3.75, 24.37], [-8.93, 2.39, 25.14], [-10.71, 1.01, 25.89], [-8.91, 3.42, 27.25], [-10.67, 4.72, 28.0], [-8.94, 1.27, 28.79], [-10.0, 3.96, 40.9], [-1.01, 2.99, 40.61], [-2.91, 0.15, 40.6], [-9.08, 2.75, 39.32], [-0.21, 0.39, 39.32], [-1.97, 1.57, 39.34], [-10.0, 1.57, 37.82], [-2.87, 0.35, 37.83], [-1.06, 2.79, 37.83], [-0.2, 0.42, 36.34], [-9.09, 2.73, 36.34], [-1.97, 3.96, 36.32], [-9.99, 3.96, 34.88], [-1.04, 2.74, 34.88], [-2.9, 0.41, 34.88], [-9.07, 2.79, 33.37], [-0.19, 0.37, 33.39], [-1.97, 1.58, 33.41], [-10.0, 1.57, 31.87], [-2.9, 0.34, 31.99], [-1.04, 2.81, 31.98], [-0.26, 0.27, 30.49], [-9.12, 3.0, 30.58], [-1.97, 3.95, 30.5], [-4.64, 3.96, 40.9], [-6.37, 2.99, 40.61], [-8.27, 0.15, 40.6], [-3.72, 2.75, 39.32], [-5.57, 0.39, 39.32], [-7.32, 1.57, 39.34], [-4.65, 1.57, 37.82], [-8.23, 0.35, 37.83], [-6.42, 2.79, 37.83], [-5.56, 0.42, 36.34], [-3.73, 2.73, 36.34], [-7.32, 3.96, 36.32], [-4.65, 3.95, 34.88], [-6.41, 2.75, 34.84], [-8.23, 0.4, 34.85], [-3.75, 2.79, 33.35], [-5.57, 0.36, 33.38], [-7.32, 1.57, 33.37], [-4.66, 1.55, 31.84], [-8.21, 0.4, 31.86], [-6.44, 2.74, 31.85], [-5.51, 0.09, 30.53], [-3.65, 2.85, 30.46], [-7.31, 3.93, 30.19]], "relaxed_positions_A": [[-7.14, 3.74, 7.1], [-5.36, 2.48, 8.01], [-7.14, 1.02, 8.58], [-5.36, 3.42, 10.01], [-7.14, 4.76, 10.77], [-5.36, 1.37, 11.51], [-7.14, 3.75, 12.88], [-5.36, 2.39, 13.63], [-7.14, 1.02, 14.38], [-5.36, 3.4, 15.76], [-7.14, 0.0, 16.51], [-5.36, 1.37, 17.26], [-7.14, 3.75, 18.63], [-5.36, 2.39, 19.38], [-7.14, 1.02, 20.13], [-5.36, 3.4, 21.5], [-7.14, 0.0, 22.25], [-5.36, 1.37, 23.0], [-7.16, 3.76, 24.37], [-5.37, 2.4, 25.11], [-7.15, 1.03, 25.91], [-5.4, 3.51, 27.15], [-7.13, 4.72, 28.12], [-5.18, 1.49, 28.62], [-3.57, 3.74, 7.1], [-1.79, 2.48, 8.01], [-3.57, 1.02, 8.58], [-1.79, 3.42, 10.01], [-3.57, 4.76, 10.77], [-1.79, 1.37, 11.51], [-3.57, 3.75, 12.88], [-1.79, 2.39, 13.63], [-3.57, 1.02, 14.38], [-1.79, 3.4, 15.76], [-3.57, 0.0, 16.51], [-1.79, 1.37, 17.26], [-3.57, 3.75, 18.63], [-1.79, 2.39, 19.38], [-3.57, 1.02, 20.13], [-1.79, 3.4, 21.5], [-3.57, 0.0, 22.25], [-1.79, 1.37, 23.0], [-3.57, 3.75, 24.35], [-1.78, 2.39, 25.12], [-3.56, 1.02, 25.84], [-1.78, 3.4, 27.27], [-3.62, 4.72, 27.9], [-1.97, 1.37, 28.8], [-0.0, 3.74, 7.1], [-8.93, 2.48, 8.01], [-0.0, 1.02, 8.58], [-8.93, 3.42, 10.01], [-0.0, 4.76, 10.77], [-8.93, 1.37, 11.51], [0.0, 3.75, 12.88], [-8.93, 2.39, 13.63], [0.0, 1.02, 14.38], [-8.93, 3.4, 15.76], [0.0, 0.0, 16.51], [-8.93, 1.37, 17.26], [0.0, 3.75, 18.63], [-8.93, 2.39, 19.38], [0.0, 1.02, 20.13], [-8.93, 3.4, 21.5], [0.0, 0.0, 22.25], [-8.93, 1.37, 23.0], [-10.72, 3.76, 24.37], [-8.93, 2.4, 25.13], [-10.73, 1.03, 25.88], [-8.93, 3.42, 27.25], [-10.7, 4.73, 27.98], [-8.95, 1.29, 28.77], [-9.98, 3.93, 40.96], [-0.99, 2.97, 40.67], [-2.89, 0.13, 40.67], [-9.05, 2.73, 39.39], [-0.19, 0.37, 39.39], [-1.94, 1.55, 39.41], [-9.98, 1.55, 37.89], [-2.85, 0.33, 37.89], [-1.04, 2.77, 37.89], [-0.18, 0.39, 36.4], [-9.06, 2.71, 36.41], [-1.94, 3.93, 36.38], [-9.97, 3.94, 34.94], [-1.01, 2.72, 34.94], [-2.87, 0.38, 34.93], [-9.04, 2.79, 33.4], [-0.16, 0.34, 33.42], [-1.94, 1.55, 33.47], [-9.98, 1.56, 31.9], [-2.88, 0.32, 32.04], [-1.02, 2.78, 32.02], [-0.25, 0.23, 30.51], [-9.1, 3.0, 30.61], [-1.95, 3.94, 30.51], [-4.62, 3.93, 40.96], [-6.35, 2.97, 40.67], [-8.25, 0.13, 40.67], [-3.7, 2.73, 39.39], [-5.54, 0.37, 39.39], [-7.3, 1.55, 39.41], [-4.62, 1.55, 37.89], [-8.21, 0.33, 37.89], [-6.39, 2.77, 37.89], [-5.54, 0.39, 36.4], [-3.7, 2.71, 36.41], [-7.3, 3.93, 36.38], [-4.63, 3.93, 34.94], [-6.39, 2.72, 34.91], [-8.2, 0.37, 34.9], [-3.73, 2.77, 33.38], [-5.56, 0.33, 33.41], [-7.3, 1.56, 33.42], [-4.63, 1.53, 31.87], [-8.21, 0.38, 31.92], [-6.39, 2.74, 31.91], [-5.48, 0.08, 30.56], [-3.63, 2.83, 30.46], [-7.28, 3.94, 30.22]], "largest_force_eV_per_A": 0.058}, "notes_on_the_results": {"warnings": ["The slab of FeSe₂ carries a field, by which its levels are put 0.17 eV lower at the interface than in its middle. The values are less sure for that.", "Alone, the slab of FeSe₂ has states deep in its gap, as a face that isn't fully reconstructed does. Its bare levels, the dipole and the work may therefore be far from a real surface's, and so may the line-up where the crystals hardly bond.", "The comparison with measurements had no search of the whole zone, and took every spin–orbit shift from r²SCAN, so it doesn't test how the edges of FeSe₂ are found here."]}, "run_times": ["structure search with the learned potential PET-MAD and D3 (120 atoms): 246 s on 16 vCPUs (AMD EPYC).", "r²SCAN+rVV10 potentials and edges of a bulk crystal in our DFT code (6 atoms): 6 s on 16 vCPUs (AMD EPYC).", "HSE06 band edges of a bulk crystal in our DFT code (6 atoms): 12 s on 16 vCPUs (AMD EPYC).", "r²SCAN+rVV10 relaxation of a slab in our DFT code, 5 runs (48 to 120 atoms): 41 to 992 s each on 16 vCPUs (AMD EPYC, Intel Xeon).", "r²SCAN+rVV10 single point of a slab in our DFT code, 5 runs (48 to 120 atoms): 40 to 1,085 s each on 16 vCPUs (AMD EPYC, Intel Xeon).", "HSE06 band edges of FeSe₂, at listed points and over the zone, in our DFT code (6 atoms): 11 s on 16 vCPUs (AMD EPYC)."]}